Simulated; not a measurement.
{"series": "Diffusion of Ni along the Σ13 (431)[-111] symmetric tilt boundary of metals", "what_changes": "the host", "about": "These values are gathered from the members' own records, and the series may have further members that aren't given here. A pair of members is compared in the methods that have both. The methods disagree on it if two put it in opposite orders, each by more than any stated margin, and it's otherwise too close to tell if one is within that margin. Signs are counted likewise. A percentage is null where the mean size is within the margin. Agreement between methods doesn't show that they're right.", "quantities": [{"quantity": "activation energy in the easiest direction, in eV", "methods_and_checks": ["r²SCAN forms and saddles in the DFT code, from a learned potential's search, with the other methods as single points on those structures, scaled to their own lattices. They're at 0 K, with one defect in a small periodic cell. Each activation energy counts from the lowest state in its own cell, so a boundary that binds the mover can have a higher one than the crystal and still carry more. H, B, C, N and O were made to travel only as interstitials. This sort missed its lab check, of activation energies in metals. Differences between guests in one metal were off by 0.41 eV, or 148% of their measured size. Differences between metals' self-diffusion were off by 0.50 eV, or 54% of their measured size. Most guests' measurements are of the triple product, which includes segregation, and were compared with the route's top over the guest in the perfect crystal. The median of three of our higher-energy boundaries stood for a polycrystal. Each was taken in its easiest direction, though a real polycrystal needs the harder ones too."], "members": [{"member": "Cu (fcc)", "r²SCAN": 1.33, "PBEsol": 1.44, "RPBE": 1.16}, {"member": "Mo (bcc)", "r²SCAN": 1.64, "PBEsol": 1.66, "RPBE": 1.58}], "agreement": {"margin": 0.05, "all methods": {"on_each_member's_sign": {"agree": 2, "disagree": 0}, "on_each_pair's_order": {"agree": 1, "disagree": 0}}, "PBEsol against r²SCAN": {"on_each_member's_sign": {"agree": 2, "disagree": 0}, "on_each_pair's_order": {"agree": 1, "disagree": 0}, "mean_difference": 0.065, "mean_absolute_difference_as_percent_of_the_mean_size": 4.4, "mean_absolute_difference_in_changes_between_members_as_percent_of_their_mean_size": 29.0}, "RPBE against r²SCAN": {"on_each_member's_sign": {"agree": 2, "disagree": 0}, "on_each_pair's_order": {"agree": 1, "disagree": 0}, "mean_difference": -0.115, "mean_absolute_difference_as_percent_of_the_mean_size": 7.7, "mean_absolute_difference_in_changes_between_members_as_percent_of_their_mean_size": 35.5}}}, {"quantity": "segregation energy of the lowest state, in eV (negative where it's bound)", "methods_and_checks": ["r²SCAN forms and saddles in the DFT code, from a learned potential's search, with the other methods as single points on those structures, scaled to their own lattices. They're at 0 K, with one defect in a small periodic cell. Each activation energy counts from the lowest state in its own cell, so a boundary that binds the mover can have a higher one than the crystal and still carry more. H, B, C, N and O were made to travel only as interstitials. This sort missed its lab check, of activation energies in metals. Differences between guests in one metal were off by 0.41 eV, or 148% of their measured size. Differences between metals' self-diffusion were off by 0.50 eV, or 54% of their measured size. Most guests' measurements are of the triple product, which includes segregation, and were compared with the route's top over the guest in the perfect crystal. The median of three of our higher-energy boundaries stood for a polycrystal. Each was taken in its easiest direction, though a real polycrystal needs the harder ones too."], "members": [{"member": "Cu (fcc)", "r²SCAN": 0.02, "PBEsol": 0.02, "RPBE": 0.02}, {"member": "Mo (bcc)", "r²SCAN": -1.05, "PBEsol": -1.0, "RPBE": -0.9}], "agreement": {"margin": 0.05, "all methods": {"on_each_member's_sign": {"agree": 1, "disagree": 0, "too_close_to_tell": 1}, "on_each_pair's_order": {"agree": 1, "disagree": 0}}, "PBEsol against r²SCAN": {"on_each_member's_sign": {"agree": 1, "disagree": 0, "too_close_to_tell": 1}, "on_each_pair's_order": {"agree": 1, "disagree": 0}, "mean_difference": 0.025, "mean_absolute_difference_as_percent_of_the_mean_size": 4.7, "mean_absolute_difference_in_changes_between_members_as_percent_of_their_mean_size": 4.7}, "RPBE against r²SCAN": {"on_each_member's_sign": {"agree": 1, "disagree": 0, "too_close_to_tell": 1}, "on_each_pair's_order": {"agree": 1, "disagree": 0}, "mean_difference": 0.075, "mean_absolute_difference_as_percent_of_the_mean_size": 14.0, "mean_absolute_difference_in_changes_between_members_as_percent_of_their_mean_size": 14.0}}}, {"quantity": "activation energy in the easiest direction less the perfect crystal's, in eV", "methods_and_checks": ["r²SCAN forms and saddles in the DFT code, from a learned potential's search, with the other methods as single points on those structures, scaled to their own lattices. They're at 0 K, with one defect in a small periodic cell. Each activation energy counts from the lowest state in its own cell, so a boundary that binds the mover can have a higher one than the crystal and still carry more. H, B, C, N and O were made to travel only as interstitials. This sort missed its lab check, of activation energies in metals. Differences between guests in one metal were off by 0.41 eV, or 148% of their measured size. Differences between metals' self-diffusion were off by 0.50 eV, or 54% of their measured size. Most guests' measurements are of the triple product, which includes segregation, and were compared with the route's top over the guest in the perfect crystal. The median of three of our higher-energy boundaries stood for a polycrystal. Each was taken in its easiest direction, though a real polycrystal needs the harder ones too."], "members": [{"member": "Cu (fcc)", "r²SCAN": -0.95, "PBEsol": -0.94, "RPBE": -0.82}, {"member": "Mo (bcc)", "r²SCAN": -2.4, "PBEsol": -2.2, "RPBE": -2.04}], "agreement": {"margin": 0.05, "all methods": {"on_each_member's_sign": {"agree": 2, "disagree": 0}, "on_each_pair's_order": {"agree": 1, "disagree": 0}}, "PBEsol against r²SCAN": {"on_each_member's_sign": {"agree": 2, "disagree": 0}, "on_each_pair's_order": {"agree": 1, "disagree": 0}, "mean_difference": 0.105, "mean_absolute_difference_as_percent_of_the_mean_size": 6.3, "mean_absolute_difference_in_changes_between_members_as_percent_of_their_mean_size": 13.1}, "RPBE against r²SCAN": {"on_each_member's_sign": {"agree": 2, "disagree": 0}, "on_each_pair's_order": {"agree": 1, "disagree": 0}, "mean_difference": 0.245, "mean_absolute_difference_as_percent_of_the_mean_size": 14.6, "mean_absolute_difference_in_changes_between_members_as_percent_of_their_mean_size": 15.9}}}, {"quantity": "activation energy of that mover's dilute flux in the easiest direction less the perfect crystal's, in eV (with the segregation energy counted)", "methods_and_checks": ["r²SCAN forms and saddles in the DFT code, from a learned potential's search, with the other methods as single points on those structures, scaled to their own lattices. They're at 0 K, with one defect in a small periodic cell. Each activation energy counts from the lowest state in its own cell, so a boundary that binds the mover can have a higher one than the crystal and still carry more. H, B, C, N and O were made to travel only as interstitials. This sort missed its lab check, of activation energies in metals. Differences between guests in one metal were off by 0.41 eV, or 148% of their measured size. Differences between metals' self-diffusion were off by 0.50 eV, or 54% of their measured size. Most guests' measurements are of the triple product, which includes segregation, and were compared with the route's top over the guest in the perfect crystal. The median of three of our higher-energy boundaries stood for a polycrystal. Each was taken in its easiest direction, though a real polycrystal needs the harder ones too."], "members": [{"member": "Cu (fcc)", "r²SCAN": -0.93, "PBEsol": -0.92, "RPBE": -0.8}, {"member": "Mo (bcc)", "r²SCAN": -3.46, "PBEsol": -3.21, "RPBE": -2.94}], "agreement": {"margin": 0.05, "all methods": {"on_each_member's_sign": {"agree": 2, "disagree": 0}, "on_each_pair's_order": {"agree": 1, "disagree": 0}}, "PBEsol against r²SCAN": {"on_each_member's_sign": {"agree": 2, "disagree": 0}, "on_each_pair's_order": {"agree": 1, "disagree": 0}, "mean_difference": 0.13, "mean_absolute_difference_as_percent_of_the_mean_size": 5.9, "mean_absolute_difference_in_changes_between_members_as_percent_of_their_mean_size": 9.5}, "RPBE against r²SCAN": {"on_each_member's_sign": {"agree": 2, "disagree": 0}, "on_each_pair's_order": {"agree": 1, "disagree": 0}, "mean_difference": 0.325, "mean_absolute_difference_as_percent_of_the_mean_size": 14.8, "mean_absolute_difference_in_changes_between_members_as_percent_of_their_mean_size": 15.4}}}]}